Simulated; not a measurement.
{"formula": "FrReO4", "space_group": "I4_1/a", "property": "band gap", "method": {"name": "HSE06, without phonons or spin–orbit coupling, but for the values that name the coupling", "program": "dft"}, "notes": ["The change that spin–orbit coupling makes to the gap is from HSE06 made self-consistent with it.", "Coordinates of k are in the reciprocal axes of the conventional cell.", "The remaining notes are on the crystal's structure and ground state.", "Nearly all the compounds of Fr from which the hull is built are copies of like elements' compounds, so a missing competing phase is likelier than usual."], "structure": {"origin_choice": 2, "cell": {"a": 6.2, "c": 14.128}, "sites": [["Fr", "4a", 0, 0.25, 0.125], ["Re", "4b", 0, 0.25, 0.625], ["O", "16f", 0.0955, 0.0424, 0.6953]], "relaxed_in": "r²SCAN", "starting_structure": "a guess, made by putting other elements into another crystal's structure, with its cell estimated from like compounds, by learned potentials and a fit to DFT's volumes"}, "values": {"band_gap_eV": 5.96, "gap_type": "direct", "valence_top_at": "Γ", "conduction_bottom_at": "Γ", "least_direct_gap_eV": 5.96, "band_gap_with_spin_orbit_eV": 5.83, "least_direct_gap_with_spin_orbit_eV": 5.83}, "ground_state": {"method": "r²SCAN", "program": "dft", "energy_above_hull_meV_per_atom": 0, "band_gap_eV": 4.89, "band_gap_with_spin_orbit_eV": 4.81, "magnetic_order": "none"}, "notes_on_the_results": {"notes": ["The valence bands are as high at a point near k = (0.17, 0.1, 0.25), to within 0.01 eV."], "on_the_method": {"known_error": "In our tests on 35 oxides of early transition metals to which it gave over 4 eV, HSE06's gap was always wider than the measured one, mostly an edge of absorption, by 1.0 eV on average."}}, "run_times": {"this_property": ["HSE06 single point with band energies, 2 runs (12 atoms): 22 s (3×3×3 k-mesh, bands at 6 k-points) and 24 s (16 k-points, bands at 1 k-point) on 16 vCPUs (Intel Xeon).", "HSE06+SOC single point with band energies (12 atoms, 16 k-points, bands at 1 k-point): 4.4 min on 32 vCPUs (Intel Xeon).", "Together these used 2.6 vCPU-hours."]}}